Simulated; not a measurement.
{"material": "Fm-3m MnS(100) on Pmc2₁ ScAlN₂(010) [wurtzite (10-10)]", "family": "junctions of semiconductors and insulators", "design": {"substrate": "ScAlN2", "film": "MnS", "fit": 1}, "method": "One abrupt interface between two stoichiometric slabs in vacuum, at 0 K, with the film strained to the substrate. Indices are on the axes of each space group's standard setting. Each crystal was relaxed beforehand in r²SCAN+rVV10 in VASP. The learned potential PET-MAD ranked its faces and endings, and with D3 chose the arrangement, and but for magnetic metals and some other magnets set the film's thinning and inner displacements and each slab's far face, which DFT holds as they are. r²SCAN+rVV10 in our DFT code (PAW, 480 eV, dipole correction) relaxed up to 6 Å on each side of the interface, and the same atoms of each slab alone, for up to three pairs of endings. The values are those of the pair with the highest work of separation less the cost of its two cuts, which is the potential's less what the bare slabs gain in DFT. Band edges are those of the unstrained bulk crystals in HSE06, plus any spin–orbit shift from r²SCAN in VASP, lined up by the atoms' potentials in each slab's middle, and followed to the interface along any field there.", "check_against_measurements": {"summary": "The valence offsets were compared with published measurements on 103 pairs, whatever face was measured, and the conduction offsets on 40, many of them derived from measured gaps. They were 0.91 and 0.93 eV off (root mean square). Half of the valence offsets were within 0.38 eV, but 19 missed by over 1 eV, and the worst by 3.9 eV. Sorted afterwards, those with a face that is said to be made neutral by a partly filled plane, or with a warning of a field, did no better than predicting no change, and those with a gap of over 6 eV were about 1.2 eV off. The work and the dipole are unchecked. About a fifth of the library was added after this comparison: most of its magnets, ordered alloys and semimetals, every crystal of over 24 atoms, and those with Pr, Nd or a noble gas.", "properties": {"valence offset": {"bar": "missed, with a mean error in a change of 0.92 eV, against a bar of 0.35 and 1.76 for predicting no change", "least_change_taken_as_resolved": "0.95 eV"}, "conduction offset": {"bar": "missed, with a mean error in a change of 0.70 eV, against a bar of 0.35 and 1.42 for predicting no change", "least_change_taken_as_resolved": "0.95 eV"}}}, "known_limit": "Our DFT code often warns that a k-mesh, which is shifted off Γ, lacks the crystal's symmetry. For 107 bulk crystals with that warning, the HSE06 gaps were within 0.1 eV of VASP's. Its effect on the slabs is untested.", "warnings": ["HSE06 can miss a magnet's gap by over 1 eV. It makes those of iron(III)'s and chromium(III)'s oxides too wide, and those of manganese(II)'s compounds too narrow.", "Under this face, ScAlN₂'s ordered cell has planes with unlike shares of Sc and Al, where a random alloy's are alike. So its bare levels and the values belong to this ordering and ending, and needn't be the alloy's.", "ScAlN₂ is a small ordered cell, which stands for a crystal whose mixed atoms are usually disordered. Its gap and band edges may differ from a random one's by a few tenths of an eV.", "Nothing tests how far the two crystals would react in time, or whether this interface could be grown. Other faces, endings or oxygen contents can give very different values."], "caution": "Some of these results are doubtful; see the notes after them.", "substrate": {"formula": "ScAlN2", "space_group": "Pmc2_1", "lattice_lengths_A": [3.322, 5.916, 4.934], "face": "(010)", "cells_in_the_ending": 1, "outer_planes_before_relaxing": "ScN, AlN at 1.0 Å, AlN at 2.8 Å", "on_the_relaxed_bare_face": "each element's outermost atom lies at a depth of 0.0 Å for Sc, 0.0 Å for N and 0.9 Å for Al", "hse06_gap_eV": 4.21, "r2scan_rvv10_gap_without_spin_orbit_coupling_eV": 3.37, "spin_orbit_coupling_included": false, "bare_ionisation_energy_eV": 4.51, "bare_electron_affinity_eV": 0.3}, "film": {"formula": "MnS", "space_group": "Fm-3m", "lattice_lengths_A": [5.145, 5.145, 5.145], "face": "(100)", "cells_in_the_ending": 1, "outer_planes_before_relaxing": "Mn₂S₂, Mn₂S₂ at 2.6 Å", "on_the_relaxed_bare_face": "each element's outermost atom lies at a depth of 0.0 Å for S and 0.2 Å for Mn", "space_group_note": "The group is that without the spins. The cell was relaxed in a magnetic order of lower symmetry.", "note": "The lattice lengths are the unstrained crystal's, and the bare levels the strained film's.", "hse06_gap_eV": 2.82, "r2scan_rvv10_gap_without_spin_orbit_coupling_eV": 1.64, "spin_orbit_coupling_included": false, "bare_ionisation_energy_eV": 5.31, "bare_electron_affinity_eV": 2.49}, "fit": "3 cells of MnS(100) on 5 of ScAlN₂(010), with [01-3] along [201], in 81.9 Å² and 244 atoms; the film is strained by +2.0% and +1.2% in the plane and −0.7% along its normal", "values": {"valence_offset_eV": 0.57, "conduction_offset_eV": -0.83, "work_of_separation_J_per_m2": 1.53, "shortest_distance_across_A": 1.95, "interface_dipole_eV": 1.36, "alignment": "straddling (type I), with the lower conduction edge in MnS and the higher valence edge in MnS"}, "standard_errors": {}, "definitions": {"valence_offset_eV": "The film's valence edge less the substrate's.", "conduction_offset_eV": "The film's conduction edge less the substrate's.", "work_of_separation_J_per_m2": "The energy to part the interface into two relaxed slabs, with the film still strained.", "shortest_distance_across_A": "The shortest distance between an atom of the substrate and one of the film.", "interface_dipole_eV": "How far joining raises the film's levels against the substrate's, from where a common vacuum level puts them."}, "search": ["the learned potential PET-MAD, with D3's dispersion, relaxed 32 placings, and has a work of separation of 1.23 J/m² for this one", "ScAlN₂ ends, before relaxing and in one cell of its face, in ScN, AlN at 1.0 Å, AlN at 2.8 Å", "MnS ends, before relaxing and in one cell of its face, in Mn₂S₂, Mn₂S₂ at 2.6 Å", "ScAlN₂'s indices are on its ordered cell's axes, and its (010) is the (10-10) face of its parent wurtzite", "the potential has no spin, and was given Mg in place of Mn"], "other_endings": [], "bonding": "shortest distance across 1.95 Å (Mn–N, the film's atom first); contacts within 1.17 times their covalent radii and 0.7 Å of both atoms' shortest: Mn–N 3.7 per nm² at 1.95–2.03 Å, S–Sc 8.5 per nm² at 2.65–3.06 Å, Mn–Sc 2.4 per nm² at 3.19–3.42 Å", "magnetism": ["bulk MnS is antiferromagnetic, with 4.3 µB on Mn, which came lowest from 3 collinear starts in VASP's r²SCAN before it was relaxed, by 76 meV for each magnetic atom; longer and non-collinear orders weren't tried, and the real crystal's may differ", "in our DFT code's spheres, which differ from VASP's, its magnetic atoms nearest the interface have 3.7 to 3.8 µB on Mn, against 4.3 µB on Mn at the bare face; inside the slab they have 4.2 to 4.3 µB on Mn", "MnS's cells are counted as magnetic ones, and its slab's moments needn't cancel", "with spins started as in the bulk, the joined cell has 0.0 µB, and its parts 0.0"], "moments_of_the_structures_atoms_bohr_magnetons": [0.0, -0.0, 0.0, 0.0, -0.0, -0.0, -0.0, -0.0, 0.0, 0.0, 0.0, -0.0, 0.0, -0.0, -0.0, 0.0, -0.0, 0.0, -0.0, -0.0, 0.0, -0.0, 0.0, 0.0, -0.0, 0.0, -0.0, 0.0, -0.0, -0.0, 0.06, 0.0, -0.0, 0.0, 0.0, 0.0, 0.0, -0.0, -0.0, -0.0, 0.0, 0.0, 0.0, -0.0, 0.0, -0.0, -0.0, 0.0, 0.0, 0.0, -0.0, -0.0, -0.0, 0.0, -0.0, 0.0, -0.0, 0.0, 0.0, -0.0, 0.01, -0.0, 0.02, -0.0, 0.0, 0.0, 0.0, 0.0, 0.0, -0.0, -0.0, -0.0, 0.0, 0.0, 0.0, -0.0, 0.0, 0.0, -0.0, -0.0, 0.0, 0.0, 0.0, -0.0, -0.0, -0.0, 0.0, 0.0, 0.0, 0.0, 0.0, 0.0, -0.0, -0.0, 0.03, -0.0, -0.0, 0.0, 0.0, 0.0, -0.0, -0.0, -0.0, -0.0, 0.0, 0.0, 0.0, -0.0, 0.0, 0.0, -0.0, 0.0, 0.0, 0.0, 0.0, -0.0, 0.0, 0.0, -0.0, 0.0, -0.0, -0.0, 0.0, -0.0, 0.0, 0.0, -0.05, -0.01, 0.0, -0.0, 0.0, 0.0, -0.0, -0.0, -0.0, -0.0, 0.0, 0.0, 0.0, -0.0, 0.0, 0.0, -0.0, 0.0, 0.0, 0.0, -0.0, 0.0, -0.0, -0.0, -0.0, 0.0, -0.0, 0.0, -0.0, 0.0, 0.0, 0.0, -0.06, -0.01, 4.3, 0.02, -4.3, -0.02, 4.34, -0.01, -4.34, 0.01, 4.3, 0.0, -4.29, -0.0, 4.3, 0.0, -4.3, 0.0, 4.24, 0.0, -4.3, 0.0, 4.34, -0.02, -4.27, -0.02, 4.08, 0.02, -3.91, -0.01, 4.3, 0.02, -4.3, -0.02, 4.34, -0.01, -4.34, 0.01, 4.3, 0.0, -4.29, -0.0, 4.3, -0.0, -4.3, 0.0, 4.3, 0.01, -4.3, -0.0, 4.3, 0.02, -4.23, 0.01, 3.92, 0.0, -3.85, -0.01, 4.3, 0.02, -4.3, -0.02, 4.34, -0.01, -4.34, 0.01, 4.3, 0.0, -4.29, -0.0, 4.3, -0.0, -4.3, 0.0, 4.28, 0.0, -4.2, 0.0, 4.2, 0.02, -4.32, 0.01, 3.76, -0.03, -3.68, 0.01], "structure": {"cell_A": [[-6.643, 4.934, 0.0], [-3.322, -9.868, 0.0], [0.0, 0.0, 53.76]], "symbols": "Sc N Al N N Al N Sc Sc N Al N N Al N Sc Sc N Al N N Al N Sc Sc N Al N N Al N Sc Sc N Al N N Al N Sc Sc N Al N N Al N Sc Sc N Al N N Al N Sc Sc N Al N N Al N Sc Sc N Al N N Al N Sc Sc N Al N N Al N Sc Sc N Al N N Al N Sc Sc N Al N N Al N Sc Sc N Al N N Al N Sc Sc N Al N N Al N Sc Sc N Al N N Al N Sc Sc N Al N N Al N Sc Sc N Al N N Al N Sc Sc N Al N N Al N Sc Sc N Al N N Al N Sc Sc N Al N N Al N Sc Mn S Mn S Mn S Mn S Mn S Mn S Mn S Mn S Mn S Mn S Mn S Mn S Mn S Mn S Mn S Mn S Mn S Mn S Mn S Mn S Mn S Mn S Mn S Mn S Mn S Mn S Mn S Mn S Mn S Mn S Mn S Mn S Mn S Mn S Mn S Mn S Mn S Mn S Mn S Mn S Mn S Mn S", "substrate_atoms": 160, "positions_from_the_learned_potential_A": [[-6.65, -4.96, 7.01], [-6.65, -2.07, 7.03], [-4.99, -2.5, 7.87], [-4.99, -4.42, 8.01], [-4.99, -1.96, 9.68], [-4.99, -0.09, 9.8], [-6.65, -4.63, 10.71], [-6.65, -2.46, 10.76], [-6.64, -4.93, 12.83], [-6.64, -2.16, 12.87], [-4.98, -2.56, 13.8], [-4.98, -4.44, 13.92], [-4.98, -1.97, 15.57], [-4.98, -0.09, 15.69], [-6.64, -4.63, 16.62], [-6.64, -2.46, 16.67], [-6.64, -4.93, 18.74], [-6.64, -2.16, 18.79], [-4.98, -2.56, 19.72], [-4.98, -4.44, 19.83], [-4.98, -1.97, 21.49], [-4.98, -0.09, 21.61], [-6.64, -4.63, 22.53], [-6.64, -2.46, 22.58], [-6.68, -4.96, 24.64], [-6.66, -2.16, 24.68], [-4.97, -2.57, 25.53], [-5.0, -4.43, 25.61], [-4.94, -2.01, 27.3], [-4.96, -0.12, 27.47], [-6.59, -4.49, 28.41], [-6.59, -2.33, 28.39], [-6.65, -0.03, 7.01], [-6.65, 2.86, 7.03], [-4.99, 2.43, 7.87], [-4.99, 0.51, 8.01], [-4.99, 2.97, 9.68], [-8.31, -5.02, 9.8], [-6.65, 0.31, 10.71], [-6.65, 2.47, 10.76], [-6.64, 0.0, 12.83], [-6.64, 2.77, 12.87], [-4.98, 2.38, 13.8], [-4.98, 0.5, 13.92], [-4.98, 2.96, 15.57], [-8.3, -5.03, 15.69], [-6.64, 0.31, 16.62], [-6.64, 2.47, 16.67], [-6.64, 0.0, 18.74], [-6.64, 2.77, 18.79], [-4.98, 2.38, 19.72], [-4.98, 0.5, 19.83], [-4.98, 2.96, 21.49], [-8.3, -5.03, 21.61], [-6.64, 0.31, 22.53], [-6.64, 2.47, 22.58], [-6.62, 0.02, 24.64], [-6.63, 2.8, 24.71], [-5.0, 2.43, 25.69], [-4.96, 0.54, 25.74], [-5.04, 3.0, 27.54], [-8.33, -4.93, 27.65], [-6.64, 0.22, 28.27], [-6.67, 2.25, 28.56], [-3.33, -4.96, 7.01], [-3.33, -2.07, 7.03], [-1.67, -2.5, 7.87], [-1.67, -4.42, 8.01], [-1.67, -1.96, 9.68], [-1.67, -0.09, 9.8], [-3.33, -4.63, 10.71], [-3.33, -2.46, 10.76], [-3.32, -4.93, 12.83], [-3.32, -2.16, 12.87], [-1.66, -2.56, 13.8], [-1.66, -4.44, 13.92], [-1.66, -1.97, 15.57], [-1.66, -0.09, 15.69], [-3.32, -4.63, 16.62], [-3.32, -2.46, 16.67], [-3.32, -4.93, 18.74], [-3.32, -2.16, 18.79], [-1.66, -2.56, 19.72], [-1.66, -4.44, 19.83], [-1.66, -1.97, 21.49], [-1.66, -0.09, 21.61], [-3.32, -4.63, 22.53], [-3.32, -2.46, 22.58], [-3.31, -4.97, 24.62], [-3.31, -2.12, 24.68], [-1.65, -2.53, 25.62], [-1.66, -4.4, 25.64], [-1.59, -2.0, 27.44], [-1.6, -0.09, 27.61], [-3.34, -4.63, 28.24], [-3.34, -2.56, 28.43], [-3.33, -0.03, 7.01], [-6.65, -7.01, 7.03], [-4.99, -7.44, 7.87], [-1.67, 0.51, 8.01], [-4.99, -6.9, 9.68], [-4.99, -5.02, 9.8], [-3.33, 0.31, 10.71], [-6.65, -7.4, 10.76], [-3.32, 0.0, 12.83], [-6.64, -7.09, 12.87], [-4.98, -7.49, 13.8], [-1.66, 0.5, 13.92], [-4.98, -6.9, 15.57], [-4.98, -5.03, 15.69], [-3.32, 0.31, 16.62], [-6.64, -7.4, 16.67], [-3.32, 0.0, 18.74], [-6.64, -7.09, 18.79], [-4.98, -7.49, 19.72], [-1.66, 0.5, 19.83], [-4.98, -6.9, 21.49], [-4.98, -5.03, 21.61], [-3.32, 0.31, 22.53], [-6.64, -7.4, 22.58], [-3.31, 0.04, 24.66], [-6.65, -7.11, 24.72], [-4.99, -7.5, 25.63], [-1.66, 0.48, 25.81], [-5.04, -6.84, 27.37], [-5.03, -4.94, 27.39], [-3.35, 0.21, 28.47], [-3.29, 2.33, 28.42], [-6.65, 4.9, 7.01], [-3.33, -7.01, 7.03], [-8.31, -2.5, 7.87], [-8.31, -4.42, 8.01], [-8.31, -1.96, 9.68], [-8.31, -0.09, 9.8], [-3.33, -9.56, 10.71], [-3.33, -7.4, 10.76], [-3.32, -9.86, 12.83], [-3.32, -7.09, 12.87], [-8.3, -2.56, 13.8], [-8.3, -4.44, 13.92], [-8.3, -1.97, 15.57], [-8.3, -0.09, 15.69], [-3.32, -9.56, 16.62], [-3.32, -7.4, 16.67], [-3.32, -9.86, 18.74], [-3.32, -7.09, 18.79], [-8.3, -2.56, 19.72], [-8.3, -4.44, 19.83], [-8.3, -1.97, 21.49], [-8.3, -0.09, 21.61], [-3.32, -9.56, 22.53], [-3.32, -7.4, 22.58], [-3.33, -9.84, 24.67], [-3.33, -7.14, 24.69], [-8.3, -2.59, 25.61], [-8.31, -4.47, 25.8], [-8.3, -1.95, 27.34], [-8.29, -0.05, 27.4], [-3.35, -9.25, 28.53], [-3.31, -7.05, 28.45], [-6.93, -2.02, 46.57], [-4.44, -2.84, 46.75], [-5.27, -5.31, 46.57], [-6.1, 0.45, 46.75], [-4.44, -2.84, 44.15], [-5.27, -5.3, 44.08], [-6.1, 0.45, 44.15], [-6.93, -2.02, 44.08], [-5.27, -5.31, 41.52], [-6.1, 0.45, 41.52], [-6.94, -2.02, 41.52], [-4.44, -2.84, 41.52], [-6.1, 0.44, 38.97], [-6.93, -2.03, 38.97], [-4.44, -2.85, 38.97], [-5.27, -5.32, 38.97], [-6.92, -2.05, 36.41], [-4.43, -2.87, 36.41], [-5.26, -5.33, 36.41], [-6.09, 0.42, 36.41], [-4.42, -2.87, 33.88], [-5.25, -5.3, 33.81], [-5.99, 0.44, 33.86], [-6.9, -2.01, 33.92], [-1.78, -3.97, 31.31], [-5.94, 0.6, 31.3], [-6.96, -1.96, 31.56], [-4.75, -2.64, 30.73], [-3.61, -0.37, 46.57], [-1.12, -1.19, 46.75], [-1.95, -3.66, 46.57], [-6.1, -7.77, 46.75], [-1.12, -1.19, 44.15], [-1.95, -3.66, 44.08], [-6.1, -7.77, 44.15], [-3.61, -0.37, 44.08], [-1.95, -3.66, 41.52], [-6.1, -7.77, 41.52], [-3.61, -0.37, 41.52], [-1.12, -1.19, 41.52], [-6.1, -7.79, 38.97], [-3.61, -0.39, 38.97], [-1.11, -1.21, 38.97], [-1.95, -3.68, 38.97], [-3.6, -0.4, 36.41], [-1.11, -1.22, 36.41], [-1.94, -3.69, 36.41], [-6.09, -7.8, 36.41], [-1.18, -1.21, 33.83], [-2.0, -3.72, 33.76], [-5.99, -7.77, 33.85], [-3.56, -0.4, 33.72], [-5.07, 2.91, 31.57], [-5.96, -7.52, 30.93], [-3.61, -0.11, 30.55], [-1.28, -1.55, 30.89], [-3.61, -8.6, 46.57], [-7.76, -4.48, 46.75], [-5.27, 2.92, 46.57], [-2.78, -6.13, 46.75], [-7.76, -4.48, 44.15], [-5.27, 2.92, 44.08], [-2.78, -6.13, 44.15], [-3.61, -8.59, 44.08], [-5.27, 2.92, 41.52], [-2.78, -6.13, 41.52], [-3.61, -8.6, 41.52], [-7.77, -4.48, 41.52], [-2.78, -6.14, 38.97], [-3.61, -8.61, 38.97], [-7.76, -4.5, 38.97], [-5.27, 2.9, 38.97], [-3.6, -8.62, 36.41], [-7.75, -4.51, 36.41], [-5.26, 2.89, 36.41], [-2.77, -6.16, 36.41], [-7.75, -4.51, 33.9], [-5.27, 2.89, 33.94], [-2.9, -6.22, 33.75], [-3.65, -8.67, 33.77], [-5.8, -4.89, 30.28], [-2.58, -6.28, 31.0], [-3.53, -9.17, 30.59], [-7.9, -4.54, 31.43]], "relaxed_positions_A": [[-6.65, -4.96, 7.01], [-6.65, -2.07, 7.03], [-4.99, -2.5, 7.87], [-4.99, -4.42, 8.01], [-4.99, -1.96, 9.68], [-4.99, -0.09, 9.8], [-6.65, -4.63, 10.71], [-6.65, -2.46, 10.76], [-6.64, -4.93, 12.83], [-6.64, -2.16, 12.87], [-4.98, -2.56, 13.8], [-4.98, -4.44, 13.92], [-4.98, -1.97, 15.57], [-4.98, -0.09, 15.69], [-6.64, -4.63, 16.62], [-6.64, -2.46, 16.67], [-6.64, -4.93, 18.74], [-6.64, -2.16, 18.79], [-4.98, -2.56, 19.72], [-4.98, -4.44, 19.83], [-4.98, -1.97, 21.49], [-4.98, -0.09, 21.61], [-6.64, -4.63, 22.53], [-6.64, -2.46, 22.58], [-6.68, -4.95, 24.64], [-6.66, -2.15, 24.7], [-4.98, -2.56, 25.58], [-5.01, -4.43, 25.65], [-4.93, -2.02, 27.36], [-4.96, -0.12, 27.46], [-6.61, -4.53, 28.4], [-6.6, -2.26, 28.47], [-6.65, -0.03, 7.01], [-6.65, 2.86, 7.03], [-4.99, 2.43, 7.87], [-4.99, 0.51, 8.01], [-4.99, 2.97, 9.68], [-8.31, -5.02, 9.8], [-6.65, 0.31, 10.71], [-6.65, 2.47, 10.76], [-6.64, 0.0, 12.83], [-6.64, 2.77, 12.87], [-4.98, 2.38, 13.8], [-4.98, 0.5, 13.92], [-4.98, 2.96, 15.57], [-8.3, -5.03, 15.69], [-6.64, 0.31, 16.62], [-6.64, 2.47, 16.67], [-6.64, 0.0, 18.74], [-6.64, 2.77, 18.79], [-4.98, 2.38, 19.72], [-4.98, 0.5, 19.83], [-4.98, 2.96, 21.49], [-8.3, -5.03, 21.61], [-6.64, 0.31, 22.53], [-6.64, 2.47, 22.58], [-6.63, 0.01, 24.64], [-6.64, 2.79, 24.71], [-5.01, 2.4, 25.68], [-4.96, 0.52, 25.72], [-5.05, 2.98, 27.52], [-8.34, -4.96, 27.61], [-6.65, 0.2, 28.25], [-6.68, 2.23, 28.58], [-3.33, -4.96, 7.01], [-3.33, -2.07, 7.03], [-1.67, -2.5, 7.87], [-1.67, -4.42, 8.01], [-1.67, -1.96, 9.68], [-1.67, -0.09, 9.8], [-3.33, -4.63, 10.71], [-3.33, -2.46, 10.76], [-3.32, -4.93, 12.83], [-3.32, -2.16, 12.87], [-1.66, -2.56, 13.8], [-1.66, -4.44, 13.92], [-1.66, -1.97, 15.57], [-1.66, -0.09, 15.69], [-3.32, -4.63, 16.62], [-3.32, -2.46, 16.67], [-3.32, -4.93, 18.74], [-3.32, -2.16, 18.79], [-1.66, -2.56, 19.72], [-1.66, -4.44, 19.83], [-1.66, -1.97, 21.49], [-1.66, -0.09, 21.61], [-3.32, -4.63, 22.53], [-3.32, -2.46, 22.58], [-3.33, -4.96, 24.62], [-3.32, -2.13, 24.69], [-1.66, -2.55, 25.63], [-1.67, -4.43, 25.66], [-1.63, -2.02, 27.45], [-1.64, -0.11, 27.57], [-3.35, -4.65, 28.27], [-3.33, -2.6, 28.53], [-3.33, -0.03, 7.01], [-6.65, -7.01, 7.03], [-4.99, -7.44, 7.87], [-1.67, 0.51, 8.01], [-4.99, -6.9, 9.68], [-4.99, -5.02, 9.8], [-3.33, 0.31, 10.71], [-6.65, -7.4, 10.76], [-3.32, 0.0, 12.83], [-6.64, -7.09, 12.87], [-4.98, -7.49, 13.8], [-1.66, 0.5, 13.92], [-4.98, -6.9, 15.57], [-4.98, -5.03, 15.69], [-3.32, 0.31, 16.62], [-6.64, -7.4, 16.67], [-3.32, 0.0, 18.74], [-6.64, -7.09, 18.79], [-4.98, -7.49, 19.72], [-1.66, 0.5, 19.83], [-4.98, -6.9, 21.49], [-4.98, -5.03, 21.61], [-3.32, 0.31, 22.53], [-6.64, -7.4, 22.58], [-3.31, 0.02, 24.65], [-6.65, -7.1, 24.72], [-4.98, -7.51, 25.63], [-1.66, 0.47, 25.79], [-5.01, -6.87, 27.38], [-5.01, -4.96, 27.42], [-3.35, 0.31, 28.43], [-3.31, 2.43, 28.45], [-6.65, 4.9, 7.01], [-3.33, -7.01, 7.03], [-8.31, -2.5, 7.87], [-8.31, -4.42, 8.01], [-8.31, -1.96, 9.68], [-8.31, -0.09, 9.8], [-3.33, -9.56, 10.71], [-3.33, -7.4, 10.76], [-3.32, -9.86, 12.83], [-3.32, -7.09, 12.87], [-8.3, -2.56, 13.8], [-8.3, -4.44, 13.92], [-8.3, -1.97, 15.57], [-8.3, -0.09, 15.69], [-3.32, -9.56, 16.62], [-3.32, -7.4, 16.67], [-3.32, -9.86, 18.74], [-3.32, -7.09, 18.79], [-8.3, -2.56, 19.72], [-8.3, -4.44, 19.83], [-8.3, -1.97, 21.49], [-8.3, -0.09, 21.61], [-3.32, -9.56, 22.53], [-3.32, -7.4, 22.58], [-3.33, -9.86, 24.67], [-3.33, -7.12, 24.7], [-8.31, -2.59, 25.63], [-8.32, -4.47, 25.79], [-8.33, -1.99, 27.4], [-8.32, -0.08, 27.42], [-3.36, -9.33, 28.48], [-3.33, -7.07, 28.55], [-6.92, -1.96, 46.48], [-4.43, -2.79, 46.66], [-5.26, -5.25, 46.48], [-6.09, 0.51, 46.66], [-4.43, -2.79, 44.06], [-5.26, -5.25, 43.99], [-6.09, 0.5, 44.06], [-6.92, -1.96, 43.99], [-5.26, -5.25, 41.44], [-6.09, 0.5, 41.44], [-6.92, -1.96, 41.44], [-4.43, -2.79, 41.44], [-6.08, 0.49, 38.88], [-6.91, -1.98, 38.88], [-4.42, -2.8, 38.88], [-5.25, -5.27, 38.88], [-6.91, -1.99, 36.33], [-4.42, -2.82, 36.33], [-5.25, -5.28, 36.33], [-6.08, 0.47, 36.33], [-4.44, -2.83, 33.73], [-5.26, -5.26, 33.76], [-5.94, 0.5, 33.71], [-6.87, -1.95, 33.86], [-1.55, -4.01, 31.36], [-5.78, 0.86, 31.16], [-7.16, -2.42, 31.6], [-4.98, -2.62, 30.76], [-3.6, -0.32, 46.48], [-1.11, -1.14, 46.66], [-1.94, -3.61, 46.48], [-6.09, -7.72, 46.66], [-1.11, -1.14, 44.06], [-1.94, -3.61, 43.99], [-6.09, -7.72, 44.06], [-3.6, -0.32, 43.99], [-1.94, -3.61, 41.44], [-6.09, -7.72, 41.44], [-3.6, -0.32, 41.44], [-1.11, -1.14, 41.44], [-6.08, -7.74, 38.88], [-3.59, -0.33, 38.88], [-1.1, -1.16, 38.88], [-1.93, -3.62, 38.88], [-3.59, -0.35, 36.33], [-1.09, -1.17, 36.33], [-1.92, -3.64, 36.33], [-6.08, -7.75, 36.33], [-1.17, -1.15, 33.8], [-1.95, -3.65, 33.74], [-5.92, -7.79, 33.79], [-3.55, -0.35, 33.72], [-4.68, 2.85, 31.62], [-5.73, -7.5, 30.94], [-3.57, 0.02, 30.43], [-1.66, -1.67, 30.74], [-3.6, -8.54, 46.48], [-7.75, -4.43, 46.66], [-5.26, 2.97, 46.48], [-2.77, -6.07, 46.66], [-7.75, -4.43, 44.06], [-5.26, 2.97, 43.99], [-2.77, -6.08, 44.06], [-3.6, -8.54, 43.99], [-5.26, 2.97, 41.44], [-2.77, -6.08, 41.44], [-3.6, -8.54, 41.44], [-7.75, -4.43, 41.44], [-2.76, -6.09, 38.88], [-3.59, -8.56, 38.88], [-7.74, -4.45, 38.88], [-5.25, 2.95, 38.88], [-3.59, -8.57, 36.33], [-7.74, -4.46, 36.33], [-5.25, 2.94, 36.33], [-2.76, -6.1, 36.33], [-7.71, -4.48, 33.87], [-5.27, 2.94, 33.89], [-2.9, -6.14, 33.64], [-3.6, -8.62, 33.8], [-5.88, -4.84, 30.24], [-2.45, -6.18, 31.05], [-3.6, -9.59, 30.41], [-8.05, -4.65, 31.4]], "largest_force_eV_per_A": 0.077}, "notes_on_the_results": {"warnings": ["The joined cell has rearranged, moving an atom of Mn in MnS by 1.3 Å, and another search could end elsewhere."]}, "run_times": ["structure search with the learned potential PET-MAD and D3 (244 atoms): 428 s on 16 vCPUs (AMD EPYC).", "r²SCAN+rVV10 potentials and edges of a bulk crystal in our DFT code, 2 runs (4 to 8 atoms): 4 to 8 s each on 16 vCPUs (AMD EPYC).", "HSE06 band edges of a bulk crystal in our DFT code, 2 runs (4 to 8 atoms): 5 to 10 s each on 16 vCPUs (AMD EPYC, Intel Xeon).", "r²SCAN+rVV10 relaxation of a slab in our DFT code, 4 runs (84 to 244 atoms): 118 to 3,834 s each on 16 vCPUs (Intel Xeon).", "r²SCAN+rVV10 single point of a slab in our DFT code (244 atoms): 760 s on 60 vCPUs (Intel Xeon).", "r²SCAN+rVV10 single point of a slab in our DFT code, 2 runs (84 to 160 atoms): 90 to 145 s each on 16 vCPUs (Intel Xeon)."]}